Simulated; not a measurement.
{"material": "R-3m As(0001) on P6₃mc ZnS(0001)A [4H polytype]", "family": "metals on semiconductors and insulators", "design": {"substrate": "ZnS P6_3mc", "film": "As", "fit": 1}, "method": "One abrupt interface between two stoichiometric slabs in vacuum, at 0 K, with the film strained to the substrate. Indices are on the axes of each space group's standard setting. Each crystal was relaxed beforehand in r²SCAN+rVV10 in VASP. The learned potential PET-MAD ranked its faces and endings, and with D3 chose the arrangement, and but for magnetic metals and some other magnets set the film's thinning and inner displacements and each slab's far face, which DFT holds as they are. r²SCAN+rVV10 in our DFT code (PAW, 480 eV, dipole correction) relaxed up to 6 Å on each side of the interface, and the same atoms of each slab alone, for up to three pairs of endings. The values are those of the pair with the highest work of separation less the cost of its two cuts, which is the potential's less what the bare slabs gain in DFT. A further search with PET-MAD and D3 then tried ZnS(0001)A with a further neutral ending. Its best pair of endings was relaxed in the same way, with its next if that was within 0.5 J/m², unless the potential put them over 1.5 J/m² behind the first search's best. They're ranked against single points of the first search's leading pair on that build, whose relaxed bare film they use where they share it. In that ranking the cuts' costs are from the bare slabs' DFT energies. Any lead of under 0.4 J/m² then counts as a tie, as does one against a further pair that rests on the cost of a slab whose two faces are unlike. Band edges are those of the unstrained bulk crystals in HSE06, plus any spin–orbit shift, lined up by the atoms' potentials in each slab's middle, and followed to the interface along any field there. The spin–orbit shifts of ZnS are from r²SCAN in VASP.", "check_against_measurements": {"summary": "The barriers were compared with published measurements on 249 pairs, whatever face was measured and with a pair's two barriers related by its measured gap, and were 0.45 eV off for electrons and 0.53 for holes (root mean square), with the largest misses on wide gaps. Their differences between two substrates under one metal beat predicting none, though for electrons only narrowly without the gaps of over 5 eV, but those between two metals on one substrate didn't: they were 0.44 eV off against 0.38, though 70% of those measured at 0.2 eV or more had the right sign. The works were compared with those of 62 pairs, mostly from liquid drops on ceramics or glass and then raised by 28% (the median by which the solid metals' calculated surface energies exceed their liquids' measured surface tensions), and were 0.76 J/m² too high on average, most of all on nitrides, SiC and diamond, and their differences were worse than predicting none (1.04 against 0.54 J/m²). The dipole is unchecked. Where two metals' barriers were calculated to differ by 0.65 eV or more, the measured difference was typically a third of that, so a ranking of metals is the calculation's, and may not hold in real contacts. The 25 electron barriers that were calculated at 0.6 eV or less, with 1.5 eV or more for holes, were 0.5 eV too low on average. About a fifth of the library was added after this comparison: most of its magnets, ordered alloys and semimetals, every crystal of over 24 atoms, and those with Pr, Nd or a noble gas. Eleven electron barriers with those metals, seven of them Cr's, were then 0.77 eV off, or 0.43 without Cr on BN, which was 2.2 eV too low. Three more were stopped unfinished.", "properties": {"electron barrier": {"bar": "missed, with an error in a change of substrate of 0.63 eV, against a bar of 0.40 and 1.31 for predicting no change", "least_change_taken_as_resolved": "0.65 eV"}, "hole barrier": {"bar": "missed, with an error in a change of substrate of 0.80 eV, against a bar of 0.40 and 1.71 for predicting no change", "least_change_taken_as_resolved": "0.8 eV"}}, "failed": {"a barrier's change between two metals on one substrate": "an error of 0.44 eV, against a bar of 0.40 and 0.38 for predicting no change", "work of separation": "an error in a change of 1.04 J/m², against a bar of 0.45 and 0.54 for predicting no change"}}, "known_limit": "Against measurements of liquid metals on crystals with a gap, this method's works of separation did worse than predicting no change. They are those of ideal, clean faces, and can be many times the measured ones, above all on diamond, SiC and nitrides.", "warnings": ["Nothing tests how far the two crystals would react in time, or whether this interface could be grown. Other faces, endings or oxygen contents can give very different values."], "caution": "Some of these results are doubtful; see the notes after them.", "substrate": {"formula": "ZnS", "space_group": "P6_3mc", "lattice_lengths_A": [3.796, 3.796, 12.425], "face": "(0001)A", "cells_in_the_ending": 4, "outer_planes_before_relaxing": "Zn₃, S₄ at 0.8 Å", "on_the_relaxed_bare_face": "each element's outermost atom lies at a depth of 0.0 Å for Zn and 0.1 Å for S", "hse06_gap_eV": 3.44, "r2scan_rvv10_gap_without_spin_orbit_coupling_eV": 2.74, "spin_orbit_coupling_included": true, "bare_ionisation_energy_eV": 6.15, "bare_electron_affinity_eV": 2.71}, "film": {"formula": "As", "space_group": "R-3m", "lattice_lengths_A": [3.765, 3.765, 10.711], "face": "(0001)", "cells_in_the_ending": 1, "outer_planes_before_relaxing": "As, As at 1.3 Å", "note": "The lattice lengths are the unstrained crystal's, and the bare levels the strained film's.", "bare_work_function_eV": 4.5}, "fit": "4 cells of As(0001) on 4 of ZnS(0001)A, with [11-20] along [11-20], in 49.9 Å² and 96 atoms; the film is strained by +0.8% and +0.8% in the plane and −1.5% along its normal", "values": {"electron_barrier_eV": 2.27, "hole_barrier_eV": 1.17, "work_of_separation_J_per_m2": 0.51, "shortest_distance_across_A": 2.67, "interface_dipole_eV": -0.48}, "standard_errors": {}, "definitions": {"electron_barrier_eV": "The substrate's conduction edge less the Fermi level.", "hole_barrier_eV": "The Fermi level less the substrate's valence edge.", "work_of_separation_J_per_m2": "The energy to part the interface into two relaxed slabs, with the film still strained.", "shortest_distance_across_A": "The shortest distance between an atom of the substrate and one of the film.", "interface_dipole_eV": "How far joining raises the film's levels against the substrate's, from where a common vacuum level puts them."}, "search": ["the learned potential PET-MAD, with D3's dispersion, relaxed 32 placings of 2 pairs of endings in its first search and 32 more in its further one, and has a work of separation of 0.57 J/m² for the reported placing", "ZnS(0001)A is made neutral by a partly filled outer plane, and ends, before relaxing and in 4 cells of its face, in Zn₃, S₄ at 0.8 Å", "As ends, before relaxing and in one cell of its face, in As, As at 1.3 Å", "this ZnS is the 4H polytype, with four planes of anions to a repeat"], "other_endings": ["in the same functional, on the earlier build, with ZnS ending in S, Zn₄ at 2.3 Å, which ranks 0.43 J/m² behind: electron barrier 0.96 eV, hole barrier 2.48 eV, dipole +0.06 eV and work of separation 0.21 J/m², with a bare ionisation energy of 6.92 eV for ZnS and As–S nearest across (its joined cell's furthest atom, of S, moved 1.24 Å; less sure, for a rearranged joined cell and a rearranged bare slab)", "in the same functional, on the earlier build, with ZnS ending in S, Zn₄ at 2.3 Å, in a second arrangement of those planes, which ranks 0.48 J/m² behind: electron barrier 0.91 eV, hole barrier 2.53 eV, dipole +0.08 eV and work of separation 0.20 J/m², with a bare ionisation energy of 6.96 eV for ZnS and As–S nearest across (its joined cell's furthest atom, of S, moved 1.15 Å; less sure, for a rearranged bare slab)"], "bonding": "shortest distance across 2.67 Å (As–Zn, the film's atom first); contacts within 1.17 times their covalent radii and 0.7 Å of both atoms' shortest: As–Zn 6.0 per nm² at 2.67 Å", "structure": {"cell_A": [[7.592, 0.0, 0.0], [-3.796, 6.575, 0.0], [0.0, 0.0, 51.2]], "symbols": "Zn S S S S Zn Zn Zn Zn S S S S Zn Zn Zn Zn S S S S Zn Zn Zn Zn S S S S Zn Zn Zn Zn S S S S Zn Zn Zn Zn S S S S Zn Zn Zn Zn S S S S Zn Zn Zn Zn S S S S Zn Zn Zn As As As As As As As As As As As As As As As As As As As As As As As As As As As As As As As As", "substrate_atoms": 64, "positions_from_the_learned_potential_A": [[0.0, 2.19, 6.78], [-0.0, 0.12, 7.83], [-1.8, 3.23, 7.83], [3.79, 0.01, 7.54], [1.79, 3.24, 7.83], [1.79, 5.55, 8.45], [3.79, 2.08, 8.45], [-1.8, 5.54, 8.45], [-0.01, 2.2, 9.15], [1.89, 5.49, 10.86], [3.8, 2.19, 10.86], [-1.89, 5.48, 10.86], [0.0, 2.2, 11.32], [3.8, 6.48, 11.74], [5.61, 3.34, 11.74], [3.8, 0.0, 11.71], [1.98, 3.34, 11.74], [0.0, 0.0, 14.06], [-1.9, 3.29, 14.06], [0.0, 6.57, 14.06], [1.9, 3.29, 14.06], [5.69, 1.1, 14.84], [3.8, 4.38, 14.84], [1.9, 1.1, 14.84], [0.0, 4.38, 14.84], [5.69, 1.1, 17.17], [3.8, 4.38, 17.17], [1.9, 1.1, 17.17], [0.0, 4.38, 17.17], [0.0, 0.0, 17.95], [-1.9, 3.29, 17.95], [0.0, 6.57, 17.95], [1.9, 3.29, 17.95], [0.0, 0.0, 20.27], [-1.9, 3.29, 20.27], [0.0, 6.57, 20.27], [1.9, 3.29, 20.27], [1.9, 5.48, 21.05], [3.8, 2.19, 21.05], [-1.9, 5.48, 21.05], [0.0, 2.19, 21.05], [1.9, 5.48, 23.38], [3.8, 2.19, 23.38], [-1.9, 5.48, 23.38], [0.0, 2.19, 23.38], [0.0, 0.0, 24.16], [-1.9, 3.29, 24.16], [0.0, 6.57, 24.16], [1.9, 3.29, 24.16], [3.8, 6.57, 26.46], [5.68, 3.27, 26.49], [3.8, 0.01, 26.48], [1.91, 3.28, 26.48], [5.72, 1.08, 27.31], [3.8, 4.4, 27.31], [1.88, 1.08, 27.31], [-0.0, 4.38, 27.21], [5.83, 1.01, 29.62], [3.8, 4.54, 29.62], [1.76, 1.02, 29.62], [-0.0, 4.38, 29.57], [5.59, 3.23, 29.97], [3.79, 0.11, 29.97], [2.0, 3.23, 29.97], [1.9, 5.47, 44.42], [3.8, 6.56, 43.14], [1.9, 1.08, 40.89], [1.9, 5.46, 39.63], [3.8, 6.56, 37.38], [1.9, 1.08, 36.11], [1.94, 5.5, 33.8], [-3.79, 6.57, 32.4], [-1.89, 5.47, 44.42], [0.01, 6.56, 43.14], [5.7, 1.08, 40.89], [-1.9, 5.46, 39.63], [0.0, 6.56, 37.38], [5.7, 1.08, 36.11], [-1.93, 5.5, 33.8], [0.0, 6.57, 32.59], [3.8, 2.18, 44.42], [5.7, 3.28, 43.14], [0.0, 4.37, 40.89], [3.8, 2.18, 39.63], [5.7, 3.27, 37.38], [0.0, 4.37, 36.1], [3.8, 2.19, 33.84], [-1.89, 3.28, 32.59], [0.01, 2.18, 44.42], [1.9, 3.28, 43.14], [3.8, 4.37, 40.89], [0.0, 2.18, 39.63], [1.9, 3.27, 37.38], [3.8, 4.37, 36.11], [0.0, 2.14, 33.8], [1.9, 3.28, 32.59]], "relaxed_positions_A": [[0.0, 2.19, 6.78], [-0.0, 0.12, 7.83], [-1.8, 3.23, 7.83], [3.79, 0.01, 7.54], [1.79, 3.24, 7.83], [1.79, 5.55, 8.45], [3.79, 2.08, 8.45], [-1.8, 5.54, 8.45], [-0.01, 2.2, 9.15], [1.89, 5.49, 10.86], [3.8, 2.19, 10.86], [-1.89, 5.48, 10.86], [0.0, 2.2, 11.32], [3.8, 6.48, 11.74], [5.61, 3.34, 11.74], [3.8, 0.0, 11.71], [1.98, 3.34, 11.74], [0.0, 0.0, 14.06], [-1.9, 3.29, 14.06], [0.0, 6.57, 14.06], [1.9, 3.29, 14.06], [5.69, 1.1, 14.84], [3.8, 4.38, 14.84], [1.9, 1.1, 14.84], [0.0, 4.38, 14.84], [5.69, 1.1, 17.17], [3.8, 4.38, 17.17], [1.9, 1.1, 17.17], [0.0, 4.38, 17.17], [0.0, 0.0, 17.95], [-1.9, 3.29, 17.95], [0.0, 6.57, 17.95], [1.9, 3.29, 17.95], [0.0, 0.0, 20.27], [-1.9, 3.29, 20.27], [0.0, 6.57, 20.27], [1.9, 3.29, 20.27], [1.9, 5.48, 21.05], [3.8, 2.19, 21.05], [-1.9, 5.48, 21.05], [0.0, 2.19, 21.05], [1.9, 5.48, 23.38], [3.8, 2.19, 23.38], [-1.9, 5.48, 23.38], [0.0, 2.19, 23.38], [0.0, 0.0, 24.16], [-1.9, 3.29, 24.16], [0.0, 6.57, 24.16], [1.9, 3.29, 24.16], [3.8, 6.57, 26.47], [5.68, 3.28, 26.5], [3.8, 0.01, 26.5], [1.91, 3.28, 26.5], [5.72, 1.08, 27.31], [3.8, 4.41, 27.31], [1.87, 1.08, 27.31], [0.0, 4.38, 27.21], [5.83, 1.01, 29.63], [3.8, 4.54, 29.64], [1.76, 1.01, 29.64], [0.0, 4.38, 29.57], [5.6, 3.22, 29.94], [3.8, 0.11, 29.94], [2.0, 3.23, 29.94], [1.91, 5.47, 44.38], [3.8, 6.57, 43.1], [1.9, 1.08, 40.86], [1.9, 5.47, 39.59], [3.8, 6.56, 37.34], [1.9, 1.09, 36.08], [1.94, 5.5, 33.82], [-3.8, 6.57, 32.39], [-1.89, 5.47, 44.38], [0.01, 6.57, 43.1], [5.7, 1.08, 40.86], [-1.89, 5.47, 39.59], [0.0, 6.56, 37.34], [5.7, 1.08, 36.08], [-1.94, 5.5, 33.81], [0.0, 6.56, 32.61], [3.8, 2.18, 44.38], [5.7, 3.28, 43.1], [0.0, 4.37, 40.86], [3.8, 2.18, 39.59], [5.7, 3.28, 37.34], [0.0, 4.37, 36.07], [3.8, 2.18, 33.86], [-1.89, 3.28, 32.61], [0.01, 2.18, 44.38], [1.91, 3.28, 43.1], [3.8, 4.37, 40.86], [0.0, 2.18, 39.59], [1.9, 3.28, 37.34], [3.8, 4.37, 36.08], [0.0, 2.14, 33.82], [1.89, 3.28, 32.61]], "largest_force_eV_per_A": 0.049}, "notes_on_the_results": {"warnings": ["ZnS's bare levels, and so the dipole, are those of its partly filled plane, and may be far from a real surface's. So may the line-up, where the crystals hardly bond.", "As has few states at its Fermi level, which its faces, strain or doping can therefore move, and it's calculated without spin–orbit coupling.", "The comparison with measurements was made on an earlier build than this pair's runs, and wasn't repeated on theirs."]}, "run_times": ["structure search with the learned potential PET-MAD and D3 (96 atoms): 229 s on 16 vCPUs (AMD EPYC).", "r²SCAN+rVV10 potentials and edges of a bulk crystal in our DFT code (8 atoms): 7 s on 16 vCPUs (AMD EPYC).", "HSE06 band edges of a bulk crystal in our DFT code (8 atoms): 20 s on 16 vCPUs (Intel Xeon).", "r²SCAN+rVV10 relaxation of a slab in our DFT code, 5 runs (32 to 96 atoms): 44 to 507 s each on 16 vCPUs (AMD EPYC, Intel Xeon).", "r²SCAN+rVV10 single point of a slab in our DFT code, 4 runs (64 to 96 atoms): 118 to 383 s each on 60 vCPUs (AMD EPYC, Intel Xeon).", "r²SCAN+rVV10 single point of a slab in our DFT code (32 atoms): 95 s on 16 vCPUs (AMD EPYC).", "structure search with the learned potential PET-MAD and D3 (96 atoms): 245 s on 16 vCPUs (AMD EPYC).", "r²SCAN+rVV10 single point of a slab in our DFT code, 4 runs (64 to 96 atoms): 60 to 190 s each on 32 vCPUs (AMD EPYC).", "r²SCAN+rVV10 single point of a slab in our DFT code (32 atoms): 83 s on 8 vCPUs (AMD EPYC).", "potentials and band edges of a bulk crystal in our DFT code, in r²SCAN+rVV10 (8 atoms): 8 s on 16 vCPUs (Intel Xeon).", "r²SCAN+rVV10 relaxation of a slab in our DFT code, 2 runs (64 to 96 atoms): 49 to 114 s each on 16 vCPUs (AMD EPYC, Intel Xeon).", "energies of bare slabs, with their faces cut and relaxed, in the learned potential PET-MAD with D3 (64 atoms): 57 s on 4 vCPUs (AMD EPYC).", "HSE06 band edges of ZnS, at listed points and over the zone, in our DFT code (8 atoms): 13 s on 16 vCPUs (AMD EPYC)."]}